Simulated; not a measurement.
{"material": "Pm-3m NdZn(110) on Fd-3m La₂Zr₂O₇(110)", "family": "metals on semiconductors and insulators", "design": {"substrate": "La2Zr2O7", "film": "NdZn", "fit": 1}, "method": "One abrupt interface between two stoichiometric slabs in vacuum, at 0 K, with the film strained to the substrate. Indices are on the axes of each space group's standard setting. Each crystal was relaxed beforehand in r²SCAN+rVV10 in VASP. The learned potential PET-MAD ranked its faces and endings, and with D3 chose the arrangement, and but for magnetic metals and some other magnets set the film's thinning and inner displacements and each slab's far face, which DFT holds as they are. r²SCAN+rVV10 in our DFT code (PAW, 480 eV, dipole correction) relaxed up to 6 Å on each side of the interface, and the same atoms of each slab alone, for up to three pairs of endings. The values are those of the pair with the highest work of separation less the cost of its two cuts, which is the potential's less what the bare slabs gain in DFT. Band edges are those of the unstrained bulk crystals in HSE06, plus any spin–orbit shift from r²SCAN in VASP, lined up by the atoms' potentials in each slab's middle, and followed to the interface along any field there.", "check_against_measurements": {"summary": "The barriers were compared with published measurements on 249 pairs, whatever face was measured and with a pair's two barriers related by its measured gap, and were 0.45 eV off for electrons and 0.53 for holes (root mean square), with the largest misses on wide gaps. Their differences between two substrates under one metal beat predicting none, though for electrons only narrowly without the gaps of over 5 eV, but those between two metals on one substrate didn't: they were 0.44 eV off against 0.38, though 70% of those measured at 0.2 eV or more had the right sign. The works were compared with those of 62 pairs, mostly from liquid drops on ceramics or glass and then raised by 28% (the median by which the solid metals' calculated surface energies exceed their liquids' measured surface tensions), and were 0.76 J/m² too high on average, most of all on nitrides, SiC and diamond, and their differences were worse than predicting none (1.04 against 0.54 J/m²). The dipole is unchecked. Where two metals' barriers were calculated to differ by 0.65 eV or more, the measured difference was typically a third of that, so a ranking of metals is the calculation's, and may not hold in real contacts. The 25 electron barriers that were calculated at 0.6 eV or less, with 1.5 eV or more for holes, were 0.5 eV too low on average. About a fifth of the library was added after this comparison: most of its magnets, ordered alloys and semimetals, every crystal of over 24 atoms, and those with Pr, Nd or a noble gas. Eleven electron barriers with those metals, seven of them Cr's, were then 0.77 eV off, or 0.43 without Cr on BN, which was 2.2 eV too low. Three more were stopped unfinished.", "properties": {"electron barrier": {"bar": "missed, with an error in a change of substrate of 0.63 eV, against a bar of 0.40 and 1.31 for predicting no change", "least_change_taken_as_resolved": "0.65 eV"}, "hole barrier": {"bar": "missed, with an error in a change of substrate of 0.80 eV, against a bar of 0.40 and 1.71 for predicting no change", "least_change_taken_as_resolved": "0.8 eV"}}, "failed": {"a barrier's change between two metals on one substrate": "an error of 0.44 eV, against a bar of 0.40 and 0.38 for predicting no change", "work of separation": "an error in a change of 1.04 J/m², against a bar of 0.45 and 0.54 for predicting no change"}}, "known_limit": "Against measurements of liquid metals on crystals with a gap, this method's works of separation did worse than predicting no change. They are those of ideal, clean faces, and can be many times the measured ones, above all on diamond, SiC and nitrides. Our DFT code often warns that a k-mesh, which is shifted off Γ, lacks the crystal's symmetry. For 107 bulk crystals with that warning, the HSE06 gaps were within 0.1 eV of VASP's. Its effect on the slabs is untested.", "warnings": ["The 4f electrons of Nd are held in the core, as for a trivalent atom, by pslibrary's PAW files with an added f projector that was set by agreement with VASP.", "Nothing tests how far the two crystals would react in time, or whether this interface could be grown. Other faces, endings or oxygen contents can give very different values."], "caution": "Some of these results are doubtful; see the notes after them.", "substrate": {"formula": "La2Zr2O7", "space_group": "Fd-3m", "lattice_lengths_A": [10.784, 10.784, 10.784], "face": "(110)", "cells_in_the_ending": 1, "outer_planes_before_relaxing": "O₂, LaZr at 0.3 Å, O₂ at 0.7 Å, La₂Zr₂O₆ at 2.2 Å (the cut goes through a plane of O₄, and leaves it partly filled, with O₂)", "on_the_relaxed_bare_face": "each element's outermost atom lies at a depth of 0.0 Å for O, 0.2 Å for La and 0.3 Å for Zr", "hse06_gap_eV": 5.55, "r2scan_rvv10_gap_without_spin_orbit_coupling_eV": 4.49, "spin_orbit_coupling_included": true, "bare_ionisation_energy_eV": 6.65, "bare_electron_affinity_eV": 1.1}, "film": {"formula": "NdZn", "space_group": "Pm-3m", "lattice_lengths_A": [3.652, 3.652, 3.652], "face": "(110)", "cells_in_the_ending": 1, "outer_planes_before_relaxing": "NdZn, NdZn at 2.6 Å", "on_the_relaxed_bare_face": "each element's outermost atom lies at a depth of 0.0 Å for Zn and 0.0 Å for Nd", "note": "The lattice lengths are the unstrained crystal's, and the bare levels the strained film's.", "bare_work_function_eV": 3.36}, "fit": "4 cells of NdZn(110) on 1 of La₂Zr₂O₇(110), with [001] along [1-10], in 82.2 Å² and 150 atoms; the film is strained by +4.4% and +4.4% in the plane and −4.2% along its normal", "values": {"electron_barrier_eV": 1.21, "hole_barrier_eV": 4.33, "work_of_separation_J_per_m2": 1.12, "shortest_distance_across_A": 2.3, "interface_dipole_eV": 1.05}, "standard_errors": {}, "definitions": {"electron_barrier_eV": "The substrate's conduction edge less the Fermi level.", "hole_barrier_eV": "The Fermi level less the substrate's valence edge.", "work_of_separation_J_per_m2": "The energy to part the interface into two relaxed slabs, with the film still strained.", "shortest_distance_across_A": "The shortest distance between an atom of the substrate and one of the film.", "interface_dipole_eV": "How far joining raises the film's levels against the substrate's, from where a common vacuum level puts them."}, "search": ["the learned potential PET-MAD, with D3's dispersion, relaxed 32 placings, and has a work of separation of 1.17 J/m² for this one", "La₂Zr₂O₇ ends, before relaxing and in one cell of its face, in O₂, LaZr at 0.3 Å, O₂ at 0.7 Å, La₂Zr₂O₆ at 2.2 Å (the cut goes through a plane of O₄, and leaves it partly filled, with O₂)", "NdZn ends, before relaxing and in one cell of its face, in NdZn, NdZn at 2.6 Å", "the potential has no spin, and was given La in place of Nd"], "other_endings": [], "bonding": "shortest distance across 2.30 Å (Nd–O, the film's atom first); contacts within 1.17 times their covalent radii and 0.7 Å of both atoms' shortest: Nd–O 4.9 per nm² at 2.30–2.49 Å, Zn–Zr 1.2 per nm² at 2.80 Å, Zn–La 1.2 per nm² at 3.00 Å", "structure": {"cell_A": [[7.625, 0.0, 0.0], [0.0, 10.784, 0.0], [0.0, 0.0, 46.08]], "symbols": "O O La Zr O O La La Zr Zr O O O O O O O O O O La La Zr Zr O O O O La La Zr Zr O O O O O O O O O O La La Zr Zr O O O O La La Zr Zr O O O O O O O O O O La La Zr Zr O O O O La La Zr Zr O O O O O O O O O O La La Zr Zr O O O O La La Zr Zr O O O O O O O O La Zr O O Nd Zn Nd Zn Nd Zn Nd Zn Nd Zn Nd Zn Nd Zn Nd Zn Nd Zn Nd Zn Nd Zn Nd Zn Nd Zn Nd Zn Nd Zn Nd Zn Nd Zn Nd Zn Nd Zn Nd Zn", "substrate_atoms": 110, "positions_from_the_learned_potential_A": [[5.93, 8.13, 7.13], [1.7, 8.14, 7.12], [3.81, 9.62, 7.35], [7.62, 9.26, 7.45], [1.49, 0.01, 7.67], [6.13, 0.01, 7.67], [1.93, 6.74, 9.13], [5.7, 6.74, 9.12], [1.81, 1.2, 9.29], [5.82, 1.2, 9.29], [3.81, 8.34, 9.16], [0.0, 5.55, 9.27], [0.0, 2.13, 9.21], [3.81, 0.68, 8.99], [0.0, 8.57, 9.28], [3.81, 5.23, 9.2], [1.6, 10.75, 10.81], [2.25, 2.71, 10.67], [5.37, 2.71, 10.66], [6.03, 10.75, 10.81], [7.62, 4.05, 10.97], [3.81, 9.31, 11.2], [7.62, 9.36, 11.19], [3.81, 4.12, 10.97], [6.03, 8.11, 11.45], [5.38, 5.39, 11.48], [2.24, 5.39, 11.48], [1.6, 8.11, 11.45], [5.72, 1.35, 13.01], [1.91, 1.35, 13.01], [5.72, 6.74, 13.01], [1.91, 6.74, 13.01], [0.0, 2.7, 13.01], [3.81, 0.0, 13.01], [3.81, 7.63, 13.01], [0.0, 5.85, 13.01], [3.81, 3.16, 13.01], [0.0, 10.32, 13.01], [5.39, 5.39, 14.59], [6.05, 8.09, 14.59], [1.58, 8.09, 14.59], [2.23, 5.39, 14.59], [3.81, 9.44, 14.92], [0.0, 4.04, 14.92], [3.81, 4.04, 14.92], [0.0, 9.44, 14.92], [2.23, 2.7, 15.24], [1.58, 0.0, 15.24], [6.05, 0.0, 15.24], [5.39, 2.7, 15.24], [1.91, 6.74, 16.82], [5.72, 6.74, 16.82], [1.91, 1.35, 16.82], [5.72, 1.35, 16.82], [3.81, 8.09, 16.82], [0.0, 5.39, 16.82], [0.0, 2.23, 16.82], [3.81, 0.46, 16.82], [0.0, 8.55, 16.82], [3.81, 4.93, 16.82], [1.58, 0.0, 18.4], [2.23, 2.7, 18.4], [5.39, 2.7, 18.4], [6.05, 0.0, 18.4], [0.0, 4.04, 18.73], [3.81, 9.44, 18.73], [0.0, 9.44, 18.73], [3.81, 4.04, 18.73], [6.05, 8.09, 19.06], [5.39, 5.39, 19.06], [2.23, 5.39, 19.06], [1.58, 8.09, 19.06], [5.72, 1.35, 20.64], [1.91, 1.35, 20.64], [5.72, 6.74, 20.64], [1.91, 6.74, 20.64], [0.0, 2.7, 20.64], [3.81, 0.0, 20.64], [3.81, 7.63, 20.64], [0.0, 5.85, 20.64], [3.81, 3.16, 20.64], [0.0, 10.32, 20.64], [5.41, 5.36, 22.18], [6.04, 8.08, 22.24], [1.58, 8.08, 22.24], [2.22, 5.37, 22.19], [3.81, 9.34, 22.45], [7.62, 4.07, 22.64], [3.81, 4.13, 22.66], [7.62, 9.36, 22.49], [2.28, 2.72, 23.07], [1.6, 10.76, 22.83], [6.02, 10.76, 22.83], [5.35, 2.72, 23.08], [1.93, 6.74, 24.42], [5.69, 6.74, 24.42], [1.83, 1.21, 24.34], [5.8, 1.2, 24.34], [3.81, 8.24, 24.44], [7.62, 5.52, 24.38], [7.62, 2.06, 24.46], [3.81, 0.54, 24.53], [0.0, 8.79, 24.46], [3.81, 5.24, 24.41], [1.57, 0.2, 26.21], [6.06, 0.2, 26.21], [3.81, 9.62, 26.28], [7.62, 9.4, 26.42], [5.91, 8.1, 26.55], [1.72, 8.11, 26.55], [1.91, 6.91, 38.96], [3.82, 4.21, 38.96], [1.92, 4.22, 36.47], [3.81, 6.91, 36.5], [1.91, 6.91, 33.97], [3.81, 4.22, 33.97], [1.91, 4.18, 31.36], [3.83, 6.94, 31.25], [1.87, 7.09, 28.63], [3.82, 4.18, 28.89], [1.91, 1.52, 38.96], [3.82, 9.6, 38.96], [1.92, 9.62, 36.47], [3.81, 1.52, 36.5], [1.91, 1.52, 33.97], [3.81, 9.61, 33.97], [1.9, 9.63, 31.6], [3.81, 1.47, 31.02], [1.82, 1.34, 28.41], [3.82, 9.79, 29.3], [5.72, 6.91, 38.96], [0.0, 4.21, 38.96], [5.73, 4.22, 36.47], [7.62, 6.91, 36.5], [5.72, 6.91, 33.97], [0.0, 4.22, 33.97], [5.73, 4.17, 31.36], [7.62, 6.97, 31.24], [5.75, 7.1, 28.64], [0.01, 4.2, 28.87], [5.72, 1.52, 38.96], [0.0, 9.6, 38.96], [5.73, 9.62, 36.47], [7.62, 1.52, 36.5], [5.72, 1.52, 33.97], [0.0, 9.61, 33.97], [5.73, 9.65, 31.6], [0.02, 1.47, 31.07], [5.81, 1.34, 28.41], [0.01, 9.65, 29.23]], "relaxed_positions_A": [[5.93, 8.13, 7.13], [1.7, 8.14, 7.12], [3.81, 9.62, 7.35], [7.62, 9.26, 7.45], [1.49, 0.01, 7.67], [6.13, 0.01, 7.67], [1.93, 6.74, 9.13], [5.7, 6.74, 9.12], [1.81, 1.2, 9.29], [5.82, 1.2, 9.29], [3.81, 8.34, 9.16], [0.0, 5.55, 9.27], [0.0, 2.13, 9.21], [3.81, 0.68, 8.99], [0.0, 8.57, 9.28], [3.81, 5.23, 9.2], [1.6, 10.75, 10.81], [2.25, 2.71, 10.67], [5.37, 2.71, 10.66], [6.03, 10.75, 10.81], [7.62, 4.05, 10.97], [3.81, 9.31, 11.2], [7.62, 9.36, 11.19], [3.81, 4.12, 10.97], [6.03, 8.11, 11.45], [5.38, 5.39, 11.48], [2.24, 5.39, 11.48], [1.6, 8.11, 11.45], [5.72, 1.35, 13.01], [1.91, 1.35, 13.01], [5.72, 6.74, 13.01], [1.91, 6.74, 13.01], [0.0, 2.7, 13.01], [3.81, 0.0, 13.01], [3.81, 7.63, 13.01], [0.0, 5.85, 13.01], [3.81, 3.16, 13.01], [0.0, 10.32, 13.01], [5.39, 5.39, 14.59], [6.05, 8.09, 14.59], [1.58, 8.09, 14.59], [2.23, 5.39, 14.59], [3.81, 9.44, 14.92], [0.0, 4.04, 14.92], [3.81, 4.04, 14.92], [0.0, 9.44, 14.92], [2.23, 2.7, 15.24], [1.58, 0.0, 15.24], [6.05, 0.0, 15.24], [5.39, 2.7, 15.24], [1.91, 6.74, 16.82], [5.72, 6.74, 16.82], [1.91, 1.35, 16.82], [5.72, 1.35, 16.82], [3.81, 8.09, 16.82], [0.0, 5.39, 16.82], [0.0, 2.23, 16.82], [3.81, 0.46, 16.82], [0.0, 8.55, 16.82], [3.81, 4.93, 16.82], [1.58, 0.0, 18.4], [2.23, 2.7, 18.4], [5.39, 2.7, 18.4], [6.05, 0.0, 18.4], [0.0, 4.04, 18.73], [3.81, 9.44, 18.73], [0.0, 9.44, 18.73], [3.81, 4.04, 18.73], [6.05, 8.09, 19.06], [5.39, 5.39, 19.06], [2.23, 5.39, 19.06], [1.58, 8.09, 19.06], [5.72, 1.35, 20.64], [1.91, 1.35, 20.64], [5.72, 6.74, 20.64], [1.91, 6.74, 20.64], [0.0, 2.7, 20.64], [3.81, 0.0, 20.64], [3.81, 7.63, 20.64], [0.0, 5.85, 20.64], [3.81, 3.16, 20.64], [0.0, 10.32, 20.64], [5.41, 5.36, 22.17], [6.04, 8.09, 22.22], [1.58, 8.09, 22.22], [2.22, 5.36, 22.17], [3.81, 9.37, 22.5], [7.63, 4.05, 22.66], [3.81, 4.13, 22.66], [7.63, 9.36, 22.51], [2.27, 2.71, 23.01], [1.59, 10.77, 22.85], [6.03, 10.77, 22.85], [5.36, 2.71, 23.01], [1.93, 6.71, 24.45], [5.7, 6.71, 24.45], [1.86, 1.24, 24.35], [5.77, 1.24, 24.35], [3.81, 8.19, 24.44], [7.63, 5.52, 24.36], [7.63, 2.06, 24.41], [3.81, 0.43, 24.45], [0.0, 8.7, 24.45], [3.81, 5.22, 24.4], [1.53, 0.2, 26.19], [6.1, 0.2, 26.19], [3.81, 9.6, 26.27], [7.63, 9.4, 26.38], [5.92, 8.08, 26.54], [1.7, 8.08, 26.54], [1.91, 6.89, 38.73], [3.82, 4.19, 38.73], [1.92, 4.21, 36.24], [3.81, 6.89, 36.27], [1.91, 6.9, 33.74], [3.81, 4.2, 33.74], [1.91, 4.18, 31.11], [3.81, 6.99, 31.23], [1.85, 7.19, 28.66], [3.81, 4.05, 28.62], [1.91, 1.5, 38.73], [3.82, 9.58, 38.73], [1.92, 9.6, 36.24], [3.81, 1.5, 36.27], [1.91, 1.5, 33.74], [3.81, 9.59, 33.74], [1.9, 9.64, 31.48], [3.81, 1.43, 30.98], [1.83, 1.36, 28.36], [3.81, 9.87, 29.26], [5.72, 6.89, 38.73], [0.0, 4.19, 38.73], [5.73, 4.21, 36.24], [7.62, 6.89, 36.27], [5.72, 6.9, 33.74], [0.0, 4.2, 33.74], [5.72, 4.18, 31.11], [7.63, 6.95, 31.2], [5.78, 7.19, 28.66], [0.0, 4.21, 28.73], [5.72, 1.5, 38.73], [0.0, 9.58, 38.73], [5.73, 9.6, 36.24], [7.62, 1.5, 36.27], [5.72, 1.5, 33.74], [0.0, 9.59, 33.74], [5.73, 9.64, 31.48], [0.0, 1.44, 31.0], [5.79, 1.36, 28.36], [0.0, 9.69, 29.17]], "largest_force_eV_per_A": 0.03}, "notes_on_the_results": {"warnings": ["La₂Zr₂O₇'s bare levels, and so the dipole, are those of its partly filled plane, and may be far from a real surface's. So may the line-up, where the crystals hardly bond."]}, "run_times": ["structure search with the learned potential PET-MAD and D3 (150 atoms): 312 s on 16 vCPUs (AMD EPYC).", "r²SCAN+rVV10 potentials and edges of a bulk crystal in our DFT code (22 atoms): 9 s on 16 vCPUs (AMD EPYC).", "HSE06 band edges of a bulk crystal in our DFT code (22 atoms): 13 s on 60 vCPUs (AMD EPYC).", "r²SCAN+rVV10 relaxation of a slab in our DFT code, 3 runs (40 to 150 atoms): 75 to 452 s each on 16 vCPUs (AMD EPYC, Intel Xeon).", "r²SCAN+rVV10 single point of a slab in our DFT code, 3 runs (40 to 150 atoms): 43 to 481 s each on 16 vCPUs (AMD EPYC, Intel Xeon)."]}